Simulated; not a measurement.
{"formula": "AgSeO4", "space_group": "Pnma", "property": "magnetic ground state among collinear orders", "method": {"name": "r²SCAN", "program": "dft", "known_error": "On insulators without a U in our tests, it told rightly whether a magnet has a net moment or is an antiferromagnet in 124 of 135, missed measured ordered moments by 0.4 μB on average, and gave an order to 9 of 22 that really have none. Its competing phases and elements may have used any of our builds. Put on one zero, their energies agreed within 0.13 meV per atom in nine of ten, but about one magnetic run in fifty ended in another state."}, "notes": ["The moments are spins alone, and a site's is that within a sphere whose radius is about 0.4 of its atom's shortest bond.", "A label such as O3 counts that element's sites, in the structure's order."], "caution": "Some of these results are doubtful; see the notes after them.", "values": {"magnetic_order": "antiferromagnetic", "kind_of_order_is_decided_in_this_method": true, "net_moment_μB_per_formula_unit": 0.0, "site_moments_μB": {"Ag": [0.41, -0.41], "O3": [0.06, -0.06]}, "list_of_orders": [{"order": "the ground state's order (spins opposed in all of the Ag–Ag pairs at 3.69 Å and none at 5.27 Å)", "energy_meV_per_magnetic_atom": -62}, {"order": "spins opposed in half of the Ag–Ag pairs at 3.69 Å and 2/3 at 5.27 Å", "energy_meV_per_magnetic_atom": -44}, {"order": "spins opposed in all of the Ag–Ag pairs at 3.69 Å and 2/3 at 5.27 Å", "energy_meV_per_magnetic_atom": -32}, {"order": "spins opposed in none of the Ag–Ag pairs at 3.69 Å and 2/3 at 5.27 Å", "energy_meV_per_magnetic_atom": -25}, {"order": "parallel spins", "energy_meV_per_magnetic_atom": 0}]}, "structure": {"cell": {"a": 9.139, "b": 7.383, "c": 5.261}, "sites": [["Ag", "4a", 0, 0, 0], ["Se", "4c", 0.1892, 0.25, 0.4499], ["O", "4c", 0.1296, 0.25, 0.7395], ["O", "4c", 0.3762, 0.25, 0.4394], ["O", "8d", 0.1454, 0.0603, 0.3023]], "relaxed_in": "r²SCAN", "starting_structure": "a guess, made by putting other elements into another crystal's structure, and relaxing or resizing it with learned potentials"}, "ground_state": {"method": "r²SCAN", "program": "dft", "energy_above_hull_meV_per_atom": 20}, "notes_on_the_results": {"notes": ["By their coarse meshes of k-points, the list's energies can be several meV off.", "Learned potentials relaxed some other structures of this formula and put them higher, and DFT didn't calculate them, so one may still be lower.", "Spins are opposed in all of the Ag–Ag pairs at 3.69 Å and in none at 5.27 Å. The spins form alternating (010) layers, 3.7 Å apart.", "This is the lowest state found from 23 collinear starts. The list's distances and energies, per Ag, are from rougher runs with fewer k-points, on one structure close to the final one. With the two compared states relaxed and with the full k-points, this state lies 53 meV per Ag below parallel spins. The list leaves out further states, from −11.4 up. In the list, the states at −32, −25 and 0 are metals.", "Parallel spins gain 6.9 meV per Ag over the state without moments, to which they first led, when they are relaxed from the opposed order's symmetrised structure and larger moments. That shifts atoms by up to 0.80 Å, and the gain includes any tilts or other moves that come with it. The comparison of the orders is with that state.", "Without a U, the gap in r²SCAN of a compound with moments on an open d shell can be several times too narrow."]}}